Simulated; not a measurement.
{"formula": "Zn4MnTe5", "space_group": "Cm", "property": "surface energy and band edges", "of": {"face": "(2 0 -1)", "terminations": ["Te, with Zn at 0.35 Å, Te at 1.42 Å and Mn at 1.78 Å beneath it as cut", "Zn, with Te at 0.37 Å, Zn at 1.37 Å and Te at 1.68 Å beneath it as cut"]}, "method": {"name": "r²SCAN+rVV10 on a slab", "program": "dft"}, "notes": ["The cut breaks 7.4 Zn–Te (2.63 to 2.64 Å) bonds per nm², for the two new faces together.", "The slab's two sides differ, so its energy and stress are their means, and any pair of numbers is in the order of the terminations.", "The slab is bare and stoichiometric. A learned potential (PET-OMat) chose its cut.", "The values leave out spin–orbit coupling.", "The remaining notes are on the crystal's structure and ground state.", "Without a U, the gap in r²SCAN+rVV10 of a compound with moments on an open d shell can be several times too narrow.", "With spin–orbit coupling a gap in r²SCAN+rVV10 is usually too narrow, so it needn't be nearer the real one than the gap without.", "r²SCAN+rVV10 can choose the wrong magnetic order, or give one to a crystal that really has none."], "caution": "Some of these results are doubtful; see the notes after them.", "values": {"mean_surface_energy_J_per_m2": null, "ionisation_energy_eV": null, "electron_affinity_eV": null}, "structure": {"cell": {"a": 14.362, "b": 4.313, "c": 10.618, "beta": 119.38}, "sites": [["Zn", "2a", 0, 0, 0], ["Zn", "2a", 0.1998, 0, 0.7959], ["Zn", "2a", 0.403, 0, 0.6063], ["Zn", "2a", 0.6041, 0, 0.4026], ["Mn", "2a", 0.802, 0, 0.2013], ["Te", "2a", 0.0065, 0, 0.2525], ["Te", "2a", 0.1969, 0, 0.0425], ["Te", "2a", 0.4003, 0, 0.8526], ["Te", "2a", 0.6002, 0, 0.6486], ["Te", "2a", 0.8039, 0, 0.458]], "relaxed_in": "r²SCAN+rVV10", "starting_structure": "a guess, made by putting other elements into another crystal's structure, and relaxing or resizing it with learned potentials", "slab": {"atoms": 60, "thickness_A": 21.1, "surface_cell": {"a": 8.63, "b": 9.7, "gamma": 77.2}}}, "ground_state": {"method": "r²SCAN+rVV10", "program": "dft", "energy_above_hull_meV_per_atom": 11, "magnetic_order": "antiferromagnetic"}, "notes_on_the_results": {"notes": ["As cut, the slab has an electric field inside, from a polar cut or from charge that passes between its sides, and it wasn't relaxed. Another termination of this face needn't have one. Such a field tilts a slab's levels, and makes its energy depend on its thickness. So its figures are unreliable, and none is given as a value.", "The remaining notes are on the crystal's structure and ground state.", "The ground state's band edges weren't searched for again with spin–orbit coupling, so its gap with that may be too wide."], "on_the_method": {"known_error": "None applies, since it gives no value."}}, "run_times": {"this_property": ["The learned potential PET-OMat, first guess at the structure, which DFT may not use (20 atoms): 7 s on 4 vCPUs (AMD EPYC).", "The learned potential PET-OMat, screening and relaxations of candidate slabs, 8 runs: from 8 s (at most 96 atoms) to 4.2 min (at most 96 atoms, 12 faces) on 16 vCPUs, summing to 11 min.", "r²SCAN+rVV10 relaxation in a fixed cell, 3 runs (100 atoms, 2 k-points, spin-polarised, cell with vacuum, 4 steps): 1.7 to 6.5 min each on 16 vCPUs, summing to 9.9 min.", "r²SCAN+rVV10 relaxation in a fixed cell, 3 runs (160 atoms, 2 k-points, spin-polarised, cell with vacuum): from 3.9 min to 6.5 min (both of those: 4 steps) on 32 vCPUs (Intel Xeon), summing to 15 min.", "r²SCAN+rVV10 single point, 28 runs (spin-polarised): from 13 s (20 atoms, 24 k-points) to 17 min (60 atoms, 35 k-points, cell with vacuum) on 16 vCPUs, summing to 2.3 h.", "r²SCAN+rVV10 single point with band energies, 2 runs (spin-polarised): 21 s (20 atoms, 18 k-points, bands at 1 k-point) and 41 min (160 atoms, 2 k-points, bands at 10 k-points, cell with vacuum) on 16 vCPUs (Intel Xeon).", "r²SCAN+rVV10 single point with band energies, 2 runs (160 atoms, spin-polarised, cell with vacuum): 30 min (3 k-points, bands at 11 k-points) and 46 min (4 k-points, bands at 14 k-points) on 32 vCPUs (Intel Xeon).", "HSE06 single point with band energies (20 atoms, 18 k-points, bands at 1 k-point, spin-polarised): 86 s on 32 vCPUs (Intel Xeon).", "HSE06 single point, 3 runs (100 atoms, spin-polarised, cell with vacuum): from 10 min (1 k-point) to 16 min (2 k-points) on 16 vCPUs, summing to 39 min.", "Together these used 114 vCPU-hours.", "These runs were for 8 cuts of its faces together."]}}